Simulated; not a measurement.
{"material": "P2₁/c La₂Si₂O₇(011) on Pnma SrTa₂O₆(100)", "family": "junctions of semiconductors and insulators", "design": {"substrate": "SrTa2O6", "film": "La2Si2O7", "fit": 1}, "method": "One abrupt interface between two stoichiometric slabs in vacuum, at 0 K, with the film strained to the substrate. Indices are on the axes of each space group's standard setting. Each crystal was relaxed beforehand in r²SCAN+rVV10 in VASP. The learned potential PET-MAD ranked its faces and endings, and with D3 chose the arrangement, and but for magnetic metals and some other magnets set the film's thinning and inner displacements and each slab's far face, which DFT holds as they are. r²SCAN+rVV10 in our DFT code (PAW, 480 eV, dipole correction) relaxed up to 6 Å on each side of the interface, and the same atoms of each slab alone, for up to three pairs of endings. The values are those of the pair with the highest work of separation less the cost of its two cuts, which is the potential's less what the bare slabs gain in DFT. Band edges are those of the unstrained bulk crystals in HSE06, plus any spin–orbit shift from r²SCAN in VASP, lined up by the atoms' potentials in each slab's middle, and followed to the interface along any field there.", "check_against_measurements": {"summary": "The valence offsets were compared with published measurements on 103 pairs, whatever face was measured, and the conduction offsets on 40, many of them derived from measured gaps. They were 0.91 and 0.93 eV off (root mean square). Half of the valence offsets were within 0.38 eV, but 19 missed by over 1 eV, and the worst by 3.9 eV. Sorted afterwards, those with a face that is said to be made neutral by a partly filled plane, or with a warning of a field, did no better than predicting no change, and those with a gap of over 6 eV were about 1.2 eV off. The work and the dipole are unchecked. About a fifth of the library was added after this comparison: most of its magnets, ordered alloys and semimetals, every crystal of over 24 atoms, and those with Pr, Nd or a noble gas.", "properties": {"valence offset": {"bar": "missed, with a mean error in a change of 0.92 eV, against a bar of 0.35 and 1.76 for predicting no change", "least_change_taken_as_resolved": "0.95 eV"}, "conduction offset": {"bar": "missed, with a mean error in a change of 0.70 eV, against a bar of 0.35 and 1.42 for predicting no change", "least_change_taken_as_resolved": "0.95 eV"}}}, "warnings": ["Only those faces of SrTa₂O₆ that have small cells were tried, so it may have one of lower energy.", "Only those faces of La₂Si₂O₇ that have small cells were tried, so it may have one of lower energy.", "Nothing tests how far the two crystals would react in time, or whether this interface could be grown. Other faces, endings or oxygen contents can give very different values."], "caution": "Some of these results are doubtful; see the notes after them.", "substrate": {"formula": "SrTa2O6", "space_group": "Pnma", "lattice_lengths_A": [11.004, 7.622, 5.608], "face": "(100)", "cells_in_the_ending": 1, "outer_planes_before_relaxing": "SrO₂, Ta₂O₂ at 1.3 Å, O₂ at 2.1 Å, O₂ at 2.9 Å", "on_the_relaxed_bare_face": "each element's outermost atom lies at a depth of 0.0 Å for O, 0.4 Å for Sr and 1.6 Å for Ta", "hse06_gap_eV": 4.8, "r2scan_rvv10_gap_without_spin_orbit_coupling_eV": 3.81, "spin_orbit_coupling_included": true, "bare_ionisation_energy_eV": 7.82, "bare_electron_affinity_eV": 3.02}, "film": {"formula": "La2Si2O7", "space_group": "P2_1/c", "lattice_lengths_A": [5.424, 8.746, 14.177], "face": "(011)", "cells_in_the_ending": 1, "outer_planes_before_relaxing": "La, La at 0.4 Å, O₂ at 0.9 Å, O₃ at 1.4 Å (the cut goes through a plane of La₂O, and leaves it partly filled, with La)", "on_the_relaxed_bare_face": "each element's outermost atom lies at a depth of 0.0 Å for La, 0.0 Å for O and 1.1 Å for Si", "note": "The lattice lengths are the unstrained crystal's, and the bare levels the strained film's.", "hse06_gap_eV": 6.95, "r2scan_rvv10_gap_without_spin_orbit_coupling_eV": 5.57, "spin_orbit_coupling_included": true, "bare_ionisation_energy_eV": 5.22, "bare_electron_affinity_eV": -1.73}, "fit": "1 cell of La₂Si₂O₇(011) on 2 of SrTa₂O₆(100), with [100] along [001], in 85.5 Å² and 276 atoms; the film is strained by +3.4% and −3.4% in the plane and +0.4% along its normal", "values": {"valence_offset_eV": 0.57, "conduction_offset_eV": 2.72, "work_of_separation_J_per_m2": 1.41, "shortest_distance_across_A": 2.29, "interface_dipole_eV": -2.02, "alignment": "staggered (type II), with the lower conduction edge in SrTa₂O₆ and the higher valence edge in La₂Si₂O₇"}, "standard_errors": {}, "definitions": {"valence_offset_eV": "The film's valence edge less the substrate's.", "conduction_offset_eV": "The film's conduction edge less the substrate's.", "work_of_separation_J_per_m2": "The energy to part the interface into two relaxed slabs, with the film still strained.", "shortest_distance_across_A": "The shortest distance between an atom of the substrate and one of the film.", "interface_dipole_eV": "How far joining raises the film's levels against the substrate's, from where a common vacuum level puts them."}, "search": ["the learned potential PET-MAD, with D3's dispersion, relaxed 32 placings, and has a work of separation of 1.47 J/m² for this one", "SrTa₂O₆ ends, before relaxing and in one cell of its face, in SrO₂, Ta₂O₂ at 1.3 Å, O₂ at 2.1 Å, O₂ at 2.9 Å", "La₂Si₂O₇ ends, before relaxing and in one cell of its face, in La, La at 0.4 Å, O₂ at 0.9 Å, O₃ at 1.4 Å (the cut goes through a plane of La₂O, and leaves it partly filled, with La)"], "other_endings": [], "bonding": "shortest distance across 2.29 Å (O–Sr, the film's atom first); contacts within 1.17 times their covalent radii and 0.7 Å of both atoms' shortest: O–Sr 5.8 per nm² at 2.29–2.67 Å, La–O 5.8 per nm² at 2.32–2.66 Å", "structure": {"cell_A": [[5.608, 0.0, 0.0], [0.0, 15.244, 0.0], [0.0, 0.0, 57.6]], "symbols": "O O Sr O Ta Ta O O O O O O Ta Ta O Sr O O O O Sr O Ta Ta O O O O O O Ta Ta O Sr O O O O Sr O Ta Ta O O O O O O Ta Ta O Sr O O O O Sr O Ta Ta O O O O O O Ta Ta O Sr O O O O Sr O Ta Ta O O O O O O Ta Ta O Sr O O O O Sr O Ta Ta O O O O O O Ta Ta O Sr O O O O Sr O Ta Ta O O O O O O Ta Ta O Sr O O O O Sr O Ta Ta O O O O O O Ta Ta O Sr O O La La O O O O O La O Si O O Si O Si Si O O O La O O O O La O O O Si Si O Si O O Si O La O O O O O La La La La O O O O O La O Si O O Si O Si Si O O O La O O O O La O O O Si Si O Si O O Si O La O O O O O La La La La O O O O O La O Si O O Si O Si Si O O O La O O O O La O O O Si Si O Si O O Si O La O O O O O La La", "substrate_atoms": 144, "positions_from_the_learned_potential_A": [[3.25, 7.79, 6.62], [3.26, 3.65, 6.63], [4.84, 1.91, 7.02], [1.99, 5.72, 8.07], [2.43, 7.59, 8.22], [2.44, 3.85, 8.22], [2.75, 1.91, 8.58], [0.53, 3.45, 8.6], [0.52, 0.36, 8.6], [3.59, 4.26, 9.69], [3.59, 7.18, 9.69], [0.25, 5.72, 10.35], [5.37, 0.01, 10.35], [5.37, 3.79, 10.35], [4.87, 1.91, 10.52], [2.58, 5.72, 11.55], [1.22, 0.27, 11.65], [1.22, 3.55, 11.65], [4.38, 7.36, 12.19], [4.38, 4.08, 12.19], [3.02, 1.91, 12.36], [0.79, 5.72, 13.35], [0.21, 7.59, 13.49], [0.21, 3.84, 13.49], [5.43, 1.91, 13.54], [2.02, 3.43, 14.26], [2.02, 0.38, 14.26], [4.83, 4.19, 15.08], [4.83, 7.24, 15.08], [2.62, 5.72, 15.81], [3.02, 0.03, 15.86], [3.02, 3.78, 15.86], [3.59, 1.91, 16.0], [0.21, 5.72, 16.99], [1.58, 0.26, 17.16], [1.58, 3.55, 17.16], [4.03, 7.36, 17.69], [4.03, 4.08, 17.69], [5.39, 1.91, 17.86], [2.01, 5.72, 18.86], [2.59, 7.59, 18.99], [2.59, 3.84, 18.99], [2.99, 1.91, 19.04], [0.78, 3.43, 19.77], [0.78, 0.38, 19.77], [3.59, 4.19, 20.59], [3.59, 7.24, 20.59], [0.18, 5.72, 21.31], [5.4, 0.03, 21.36], [5.4, 3.78, 21.36], [4.82, 1.91, 21.5], [2.59, 5.72, 22.49], [1.22, 0.26, 22.66], [1.22, 3.55, 22.66], [4.36, 7.36, 23.2], [4.4, 4.06, 23.21], [3.04, 1.94, 23.31], [0.73, 5.73, 24.34], [0.16, 7.58, 24.52], [0.28, 3.83, 24.51], [5.39, 1.88, 24.52], [2.02, 3.4, 25.26], [2.08, 0.39, 25.14], [5.02, 4.1, 26.21], [4.91, 7.36, 26.19], [2.83, 5.72, 26.27], [3.21, 0.06, 26.61], [3.23, 3.88, 26.75], [3.46, 1.91, 26.93], [0.35, 6.59, 29.81], [2.41, 14.98, 28.26], [2.99, 4.23, 28.53], [3.25, 0.17, 6.62], [3.26, 11.27, 6.63], [4.84, 9.53, 7.02], [1.99, 13.34, 8.07], [2.43, 15.21, 8.22], [2.44, 11.47, 8.22], [2.75, 9.53, 8.58], [0.53, 11.08, 8.6], [0.52, 7.98, 8.6], [3.59, 11.88, 9.69], [3.59, 14.81, 9.69], [0.25, 13.34, 10.35], [5.37, 7.63, 10.35], [5.37, 11.42, 10.35], [4.87, 9.53, 10.52], [2.58, 13.34, 11.55], [1.22, 7.89, 11.65], [1.22, 11.17, 11.65], [4.38, 14.98, 12.19], [4.38, 11.7, 12.19], [3.02, 9.53, 12.36], [0.79, 13.34, 13.35], [0.21, 15.21, 13.49], [0.21, 11.46, 13.49], [5.43, 9.53, 13.54], [2.02, 11.05, 14.26], [2.02, 8.01, 14.26], [4.83, 11.82, 15.08], [4.83, 14.86, 15.08], [2.62, 13.34, 15.81], [3.02, 7.65, 15.86], [3.02, 11.4, 15.86], [3.59, 9.53, 16.0], [0.21, 13.34, 16.99], [1.58, 7.89, 17.16], [1.58, 11.17, 17.16], [4.03, 14.98, 17.69], [4.03, 11.7, 17.69], [5.39, 9.53, 17.86], [2.01, 13.34, 18.86], [2.59, 15.21, 18.99], [2.59, 11.46, 18.99], [2.99, 9.53, 19.04], [0.78, 11.05, 19.77], [0.78, 8.01, 19.77], [3.59, 11.82, 20.59], [3.59, 14.86, 20.59], [0.18, 13.34, 21.31], [5.4, 7.65, 21.36], [5.4, 11.4, 21.36], [4.82, 9.53, 21.5], [2.59, 13.34, 22.49], [1.22, 7.89, 22.66], [1.22, 11.17, 22.66], [4.39, 14.97, 23.22], [4.38, 11.71, 23.21], [3.0, 9.51, 23.22], [0.75, 13.32, 24.37], [0.25, 15.23, 24.47], [0.23, 11.42, 24.47], [5.32, 9.55, 24.5], [2.06, 10.95, 25.16], [1.96, 8.13, 25.17], [5.08, 11.72, 26.26], [5.07, 14.92, 26.26], [2.88, 13.31, 26.33], [3.0, 7.59, 26.63], [3.18, 11.4, 26.6], [3.52, 9.51, 27.1], [0.67, 13.26, 27.97], [2.11, 7.53, 28.23], [2.39, 11.57, 28.26], [0.46, 7.46, 50.98], [0.75, 13.14, 50.88], [4.48, 5.83, 50.83], [1.77, 5.57, 50.53], [3.01, 13.59, 50.63], [0.24, 15.06, 50.2], [2.2, 8.65, 50.31], [0.24, 3.67, 49.8], [4.78, 11.88, 49.62], [3.23, 5.6, 49.79], [4.8, 8.72, 49.53], [1.98, 11.63, 49.48], [3.32, 12.58, 49.42], [1.65, 1.82, 49.13], [3.25, 8.42, 49.09], [0.39, 0.8, 48.93], [3.61, 4.23, 49.04], [4.73, 1.8, 48.8], [3.2, 6.82, 48.71], [0.51, 10.39, 48.13], [3.29, 13.2, 47.88], [2.76, 9.23, 47.8], [0.91, 4.02, 47.73], [0.51, 15.14, 47.58], [3.13, 2.72, 47.26], [0.27, 6.28, 46.69], [4.57, 11.27, 46.52], [5.6, 8.88, 46.36], [3.34, 12.34, 46.5], [0.48, 4.71, 46.34], [1.95, 11.51, 46.21], [0.46, 0.42, 46.06], [1.71, 1.45, 45.75], [4.72, 4.11, 45.69], [0.26, 7.48, 45.63], [4.69, 1.17, 45.63], [3.22, 9.33, 45.52], [1.72, 4.44, 45.33], [3.72, 13.19, 45.18], [0.8, 14.46, 45.06], [1.64, 7.56, 44.75], [4.63, 7.38, 44.54], [0.35, 12.25, 44.37], [3.1, 15.12, 44.2], [0.41, 2.71, 43.91], [3.16, 5.58, 43.74], [4.48, 10.45, 43.58], [1.87, 10.27, 43.36], [2.7, 3.37, 43.05], [5.4, 4.65, 42.93], [1.79, 13.4, 42.79], [0.29, 8.5, 42.6], [4.43, 1.42, 42.48], [3.25, 10.35, 42.48], [4.4, 13.72, 42.42], [1.8, 1.13, 42.36], [3.05, 2.17, 42.05], [1.6, 6.35, 41.97], [3.03, 13.15, 41.75], [0.23, 5.52, 41.66], [3.59, 9.01, 41.66], [4.59, 6.55, 41.51], [3.22, 11.57, 41.43], [0.34, 14.98, 40.96], [3.06, 2.63, 40.49], [2.58, 13.9, 40.4], [0.9, 8.62, 40.4], [0.42, 4.64, 40.3], [3.13, 7.53, 39.84], [0.26, 10.94, 39.38], [4.5, 0.73, 39.29], [5.5, 13.5, 39.13], [3.25, 1.75, 39.14], [0.46, 9.37, 39.05], [1.88, 0.92, 38.82], [0.43, 5.1, 38.75], [1.68, 6.14, 38.43], [4.69, 8.8, 38.38], [0.23, 12.17, 38.32], [4.66, 5.86, 38.32], [3.19, 14.01, 38.21], [1.69, 9.12, 38.01], [3.69, 2.62, 37.87], [0.77, 3.9, 37.74], [1.61, 12.25, 37.44], [4.6, 12.06, 37.22], [0.32, 1.69, 37.06], [3.07, 4.56, 36.89], [0.38, 7.39, 36.6], [3.13, 10.26, 36.43], [4.45, 15.13, 36.26], [1.84, 14.95, 36.04], [2.67, 8.05, 35.74], [5.37, 9.33, 35.62], [1.76, 2.84, 35.47], [0.26, 13.18, 35.29], [4.4, 6.1, 35.17], [3.21, 15.02, 35.17], [4.32, 3.21, 35.07], [1.79, 5.82, 35.07], [3.02, 6.85, 34.73], [1.56, 10.99, 34.65], [2.97, 2.6, 34.39], [0.17, 10.17, 34.32], [3.49, 13.61, 34.48], [4.57, 11.25, 34.32], [3.19, 0.99, 34.1], [0.3, 4.51, 33.62], [3.06, 7.34, 33.2], [2.45, 3.35, 33.07], [0.79, 13.25, 32.99], [0.26, 9.33, 32.94], [2.98, 11.96, 32.7], [0.43, 0.33, 31.99], [4.53, 5.53, 31.84], [5.22, 2.89, 32.15], [3.27, 6.58, 31.76], [0.1, 13.96, 31.71], [1.93, 5.69, 31.44], [0.23, 9.94, 31.39], [1.54, 10.89, 31.26], [4.12, 13.74, 31.56], [0.09, 1.72, 31.17], [4.41, 10.65, 31.15], [3.21, 3.64, 30.83], [0.87, 13.68, 30.32], [3.65, 7.59, 30.59], [0.58, 8.82, 30.28], [1.47, 2.07, 30.42], [4.44, 1.5, 30.17], [2.81, 9.53, 29.62], [2.67, 0.01, 30.51]], "relaxed_positions_A": [[3.25, 7.79, 6.62], [3.26, 3.65, 6.63], [4.84, 1.91, 7.02], [1.99, 5.72, 8.07], [2.43, 7.59, 8.22], [2.44, 3.85, 8.22], [2.75, 1.91, 8.58], [0.53, 3.45, 8.6], [0.52, 0.36, 8.6], [3.59, 4.26, 9.69], [3.59, 7.18, 9.69], [0.25, 5.72, 10.35], [5.37, 0.01, 10.35], [5.37, 3.79, 10.35], [4.87, 1.91, 10.52], [2.58, 5.72, 11.55], [1.22, 0.27, 11.65], [1.22, 3.55, 11.65], [4.38, 7.36, 12.19], [4.38, 4.08, 12.19], [3.02, 1.91, 12.36], [0.79, 5.72, 13.35], [0.21, 7.59, 13.49], [0.21, 3.84, 13.49], [5.43, 1.91, 13.54], [2.02, 3.43, 14.26], [2.02, 0.38, 14.26], [4.83, 4.19, 15.08], [4.83, 7.24, 15.08], [2.62, 5.72, 15.81], [3.02, 0.03, 15.86], [3.02, 3.78, 15.86], [3.59, 1.91, 16.0], [0.21, 5.72, 16.99], [1.58, 0.26, 17.16], [1.58, 3.55, 17.16], [4.03, 7.36, 17.69], [4.03, 4.08, 17.69], [5.39, 1.91, 17.86], [2.01, 5.72, 18.86], [2.59, 7.59, 18.99], [2.59, 3.84, 18.99], [2.99, 1.91, 19.04], [0.78, 3.43, 19.77], [0.78, 0.38, 19.77], [3.59, 4.19, 20.59], [3.59, 7.24, 20.59], [0.18, 5.72, 21.31], [5.4, 0.03, 21.36], [5.4, 3.78, 21.36], [4.82, 1.91, 21.5], [2.59, 5.72, 22.49], [1.22, 0.26, 22.66], [1.22, 3.55, 22.66], [4.37, 7.36, 23.19], [4.41, 4.07, 23.2], [3.04, 1.94, 23.32], [0.73, 5.73, 24.33], [0.17, 7.59, 24.53], [0.28, 3.83, 24.52], [5.39, 1.88, 24.52], [2.02, 3.4, 25.25], [2.07, 0.4, 25.14], [5.03, 4.11, 26.21], [4.92, 7.35, 26.19], [2.84, 5.72, 26.23], [3.21, 0.06, 26.61], [3.24, 3.88, 26.75], [3.47, 1.91, 26.89], [0.32, 6.58, 29.85], [2.44, 14.97, 28.26], [3.0, 4.22, 28.52], [3.25, 0.17, 6.62], [3.26, 11.27, 6.63], [4.84, 9.53, 7.02], [1.99, 13.34, 8.07], [2.43, 15.21, 8.22], [2.44, 11.47, 8.22], [2.75, 9.53, 8.58], [0.53, 11.08, 8.6], [0.52, 7.98, 8.6], [3.59, 11.88, 9.69], [3.59, 14.81, 9.69], [0.25, 13.34, 10.35], [5.37, 7.63, 10.35], [5.37, 11.42, 10.35], [4.87, 9.53, 10.52], [2.58, 13.34, 11.55], [1.22, 7.89, 11.65], [1.22, 11.17, 11.65], [4.38, 14.98, 12.19], [4.38, 11.7, 12.19], [3.02, 9.53, 12.36], [0.79, 13.34, 13.35], [0.21, 15.21, 13.49], [0.21, 11.46, 13.49], [5.43, 9.53, 13.54], [2.02, 11.05, 14.26], [2.02, 8.01, 14.26], [4.83, 11.82, 15.08], [4.83, 14.86, 15.08], [2.62, 13.34, 15.81], [3.02, 7.65, 15.86], [3.02, 11.4, 15.86], [3.59, 9.53, 16.0], [0.21, 13.34, 16.99], [1.58, 7.89, 17.16], [1.58, 11.17, 17.16], [4.03, 14.98, 17.69], [4.03, 11.7, 17.69], [5.39, 9.53, 17.86], [2.01, 13.34, 18.86], [2.59, 15.21, 18.99], [2.59, 11.46, 18.99], [2.99, 9.53, 19.04], [0.78, 11.05, 19.77], [0.78, 8.01, 19.77], [3.59, 11.82, 20.59], [3.59, 14.86, 20.59], [0.18, 13.34, 21.31], [5.4, 7.65, 21.36], [5.4, 11.4, 21.36], [4.82, 9.53, 21.5], [2.59, 13.34, 22.49], [1.22, 7.89, 22.66], [1.22, 11.17, 22.66], [4.4, 14.97, 23.21], [4.39, 11.71, 23.2], [3.01, 9.51, 23.24], [0.74, 13.32, 24.36], [0.25, 15.23, 24.47], [0.24, 11.42, 24.48], [5.31, 9.55, 24.5], [2.05, 10.94, 25.16], [1.95, 8.14, 25.18], [5.09, 11.72, 26.26], [5.08, 14.91, 26.26], [2.88, 13.31, 26.28], [3.0, 7.58, 26.64], [3.19, 11.4, 26.6], [3.51, 9.51, 27.09], [0.68, 13.27, 28.0], [2.12, 7.5, 28.23], [2.42, 11.61, 28.27], [0.45, 7.45, 50.99], [0.74, 13.13, 50.9], [4.47, 5.82, 50.85], [1.76, 5.56, 50.54], [3.0, 13.58, 50.65], [0.23, 15.06, 50.21], [2.19, 8.65, 50.32], [0.23, 3.66, 49.82], [4.77, 11.87, 49.64], [3.22, 5.6, 49.81], [4.79, 8.72, 49.55], [1.97, 11.63, 49.5], [3.31, 12.57, 49.43], [1.64, 1.81, 49.14], [3.24, 8.41, 49.1], [0.38, 0.8, 48.95], [3.6, 4.23, 49.06], [4.72, 1.8, 48.81], [3.19, 6.82, 48.73], [0.5, 10.38, 48.15], [3.28, 13.19, 47.9], [2.75, 9.22, 47.81], [0.9, 4.02, 47.75], [0.5, 15.13, 47.6], [3.12, 2.72, 47.28], [0.26, 6.28, 46.71], [4.56, 11.27, 46.53], [5.59, 8.88, 46.37], [3.33, 12.33, 46.51], [0.47, 4.7, 46.36], [1.94, 11.51, 46.22], [0.45, 0.41, 46.08], [1.7, 1.45, 45.76], [4.71, 4.11, 45.71], [0.25, 7.48, 45.65], [4.68, 1.17, 45.65], [3.21, 9.32, 45.53], [1.71, 4.43, 45.34], [3.71, 13.18, 45.2], [0.79, 14.46, 45.07], [1.63, 7.56, 44.77], [4.62, 7.37, 44.55], [0.34, 12.25, 44.38], [3.09, 15.12, 44.21], [0.4, 2.71, 43.93], [3.15, 5.58, 43.76], [4.47, 10.45, 43.59], [1.86, 10.26, 43.37], [2.69, 3.37, 43.06], [5.39, 4.64, 42.95], [1.78, 13.39, 42.8], [0.28, 8.49, 42.61], [4.42, 1.41, 42.5], [3.24, 10.34, 42.49], [4.39, 13.71, 42.44], [1.79, 1.12, 42.38], [3.04, 2.16, 42.06], [1.59, 6.34, 41.99], [3.02, 13.14, 41.77], [0.22, 5.52, 41.67], [3.58, 9.01, 41.68], [4.58, 6.54, 41.53], [3.21, 11.57, 41.44], [0.33, 14.98, 40.97], [3.05, 2.62, 40.51], [2.57, 13.89, 40.42], [0.89, 8.61, 40.41], [0.41, 4.63, 40.32], [3.12, 7.53, 39.86], [0.25, 10.94, 39.39], [4.49, 0.72, 39.31], [5.49, 13.5, 39.15], [3.24, 1.74, 39.16], [0.45, 9.36, 39.06], [1.87, 0.92, 38.84], [0.42, 5.1, 38.77], [1.67, 6.13, 38.45], [4.68, 8.79, 38.4], [0.22, 12.16, 38.34], [4.65, 5.85, 38.33], [3.18, 14.01, 38.22], [1.68, 9.11, 38.03], [3.68, 2.62, 37.88], [0.76, 3.89, 37.76], [1.6, 12.24, 37.46], [4.59, 12.05, 37.24], [0.31, 1.68, 37.07], [3.06, 4.55, 36.9], [0.37, 7.39, 36.62], [3.12, 10.26, 36.45], [4.44, 15.13, 36.28], [1.83, 14.94, 36.06], [2.66, 8.05, 35.75], [5.36, 9.32, 35.64], [1.75, 2.83, 35.49], [0.25, 13.17, 35.3], [4.39, 6.09, 35.19], [3.2, 15.01, 35.19], [4.31, 3.19, 35.08], [1.78, 5.81, 35.07], [3.01, 6.85, 34.74], [1.55, 10.98, 34.64], [2.95, 2.58, 34.41], [0.16, 10.16, 34.33], [3.48, 13.6, 34.49], [4.56, 11.24, 34.32], [3.18, 0.98, 34.1], [0.28, 4.49, 33.68], [3.05, 7.36, 33.21], [2.43, 3.33, 33.08], [0.78, 13.27, 32.98], [0.24, 9.31, 32.95], [2.97, 11.96, 32.72], [0.41, 0.35, 31.98], [4.52, 5.55, 31.86], [5.2, 2.92, 32.12], [3.26, 6.6, 31.78], [0.09, 13.98, 31.72], [1.93, 5.71, 31.45], [0.21, 9.93, 31.4], [1.52, 10.89, 31.27], [4.11, 13.75, 31.55], [0.07, 1.74, 31.15], [4.39, 10.64, 31.14], [3.19, 3.66, 30.87], [0.87, 13.7, 30.33], [3.64, 7.62, 30.61], [0.57, 8.82, 30.27], [1.46, 2.09, 30.4], [4.42, 1.51, 30.16], [2.79, 9.55, 29.64], [2.66, 0.04, 30.55]], "largest_force_eV_per_A": 0.071}, "notes_on_the_results": {"warnings": ["Alone, the slab of La₂Si₂O₇ has states deep in its gap, as a face that isn't fully reconstructed does. Its bare levels, the dipole and the work may therefore be far from a real surface's, and so may the line-up where the crystals hardly bond.", "The joined cell has rearranged, moving an atom of Sr in SrTa₂O₆ by 2.0 Å and an atom of La in La₂Si₂O₇ by 1.5 Å, and another search could end elsewhere.", "The crystals have begun to react or mix, and the values include that. These atoms have lost at least half of their shortest bonds to their own crystal, and are bonded to the other: 1 Sr of SrTa₂O₆ (from O to O)."]}, "run_times": ["structure search with the learned potential PET-MAD and D3 (276 atoms): 957 s on 16 vCPUs (AMD EPYC).", "r²SCAN+rVV10 potentials and edges of a bulk crystal in our DFT code, 2 runs (36 to 44 atoms): 10 to 11 s each on 16 vCPUs (AMD EPYC).", "HSE06 band edges of a bulk crystal in our DFT code, 2 runs (36 to 44 atoms): 19 to 20 s each on 60 vCPUs (AMD EPYC).", "r²SCAN+rVV10 relaxation of a slab in our DFT code, 3 runs (132 to 276 atoms): 195 to 2,682 s each on 16 vCPUs (Intel Xeon).", "r²SCAN+rVV10 single point of a slab in our DFT code, 3 runs (132 to 276 atoms): 92 to 511 s each on 16 vCPUs (Intel Xeon)."]}